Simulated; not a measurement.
{"formula": "Y5Rh4Si10", "space_group": "P4/mbm", "property": "plasma frequency and Fermi velocity", "method": {"name": "r²SCAN", "program": "The DFT code and BoltzTraP2 26.3.1", "known_error": "In our tests on 28 metals, its plasma frequencies missed the measured ones by 13% in the median and were mostly too high, most of all in the magnets Fe and FeSn, at 1.7 and 2.6 times the measured."}, "notes": ["BoltzTraP2 interpolated the bands from 105 irreducible k-points. The sums over the Fermi surface are at 300 K, without spin–orbit coupling. The plasma frequency is Drude's, unscreened. All electrons are taken to have one mean free path λ, which isn't calculated. Correlations that make electrons heavier are left out."], "values": {"plasma_frequency_eV": 3.08, "rms_fermi_velocity_1e5_m_per_s": 4.08, "resistivity_times_mean_free_path_1e-16_ohm_m2": 23.1, "lowest_plasma_frequency_eV": 2.08, "highest_plasma_frequency_eV": 4.46, "resistivity_times_mean_free_path_along_best_axis_1e-16_ohm_m2": 11.6, "resistivity_times_mean_free_path_along_worst_axis_1e-16_ohm_m2": 45.7}, "structure": {"cell": {"a": 12.64, "c": 4.22}, "sites": [["Y", "2a", 0, 0, 0], ["Y", "4h", 0.1125, 0.6125, 0.5], ["Y", "4h", 0.3237, 0.8237, 0.5], ["Rh", "8i", 0.021, 0.244, 0], ["Si", "4g", 0.4339, 0.9339, 0], ["Si", "8i", 0.1614, 0.7983, 0], ["Si", "8j", -0.0029, 0.1603, 0.5]], "relaxed_in": "r²SCAN", "starting_structure": "a guess, made by putting other elements into a known structure and scaling its cell"}, "ground_state": {"method": "r²SCAN", "program": "dft", "energy_above_hull_meV_per_atom": 50, "magnetic_order": "none"}, "notes_on_the_results": {"notes": ["The plasma frequency is 2.08 eV in the ab plane and 4.46 along c, with a root mean square of 3.08. On their own k-mesh, these sums have 0.39 states per eV and atom at the Fermi level.", "The resistivity times λ is 45.7 × 10⁻¹⁶ Ω m² in the ab plane and 11.6 along c, with a harmonic mean of 23.1."]}, "run_times": {"this_property": ["r²SCAN single point with band energies, 5 runs (38 atoms, 80 k-points): from 25 s (bands at 21 k-points) to 2.7 min (bands at 320 k-points) on 16 vCPUs (Intel Xeon), summing to 7.1 min.", "BoltzTraP2, band interpolation and Boltzmann transport, 3 runs (38 atoms): from 3 s (15 bands, 21 irreducible k-points) to 5 s (16 bands, 105 irreducible k-points) on 4 vCPUs (AMD EPYC), summing to 11 s.", "Together these used 1.9 vCPU-hours."]}}